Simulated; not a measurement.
{"property": "how strain changes a point defect's energies", "host": "rhombohedral LaAlO3", "formula": "LaAlO3", "defect": "an interstitial H paired with an interstitial H", "symbol": "H_i–H_i", "method": "Plane-wave PAW DFT, in a supercell of 160 sites with one k-point away from Γ, Gaussian smearing of 0.01 eV and no symmetry, at 0 K and without vibrations, dispersion or spin–orbit coupling. Each charge starts from its own lowest site, structure and spin, which a search of many sites, rebonded shapes and random moves had found in r²SCAN and HSE06, without strain and with an older build. HSE06 relaxed the atoms to 0.005 eV/Å without strain, and to 0.01 at each strain of the series. DD-r²SCAN and r²SCAN each moved the atoms again, without strain. Each method has its own lattice and elastic constants, and its cutoff's middle is 510 eV in HSE06, 570 eV in DD-r²SCAN and 570 eV in r²SCAN. DD-r²SCAN is a dielectric-dependent global hybrid on r²SCAN, whose 22.6% of exact exchange is the inverse of r²SCAN's optical permittivity. Each relaxed cell was searched for lower electronic states. A strained one starts from the unstrained structure and magnetic order, so another form may come lower under strain. Dipoles come from the stress less the perfect supercell's, averaged over the defect's own symmetry. Charged formation energies have Kumagai and Oba's correction, with r²SCAN's static permittivity and its slope in the strain. Their dipoles take the band edge's own slope, in place of the program's estimated offset.", "known_error": "Against measurements, and as a share of their mean size, HSE06 missed the volumes of 12 dopants in Si, Ge, GaAs and diamond by 20% on average, the pressure shifts of 16 levels in Si, Ge, GaAs and InP by 19%, and the traceless dipoles of 6 defects in Si and diamond by 26%, with every clear sign right. Most of those levels' shifts are largely the band's own. No other host was checked, and so no oxide or nitride.", "definitions": "Strain and stress are positive in tension. The conventional cell's a lies along x and its b in the plane of x and y, and tensors are listed as xx, yy, zz, yz, xz and xy. The elastic dipole is minus the formation energy's slope in the strain, with the atoms' chemical potentials fixed. The relaxation volume is that energy's slope in the pressure, where 1 Å³ is 6.24 meV/GPa. It's the crystal's change of volume at a fixed number of sites. An atom's listed neighbours are only its nearest, and may leave out bonds that are over about a tenth longer. A charged defect's values depend on where its electrons go, and have the Fermi level tied to the valence band's top unless they name the conduction band. Where a strain splits either edge, dipoles and slopes take its mean, while the series takes the highest valence state and the lowest conduction one. Under biaxial strain the crystal is a film on the named plane with a free face, and under uniaxial stress a bar along the named direction with free sides, both by linear elasticity. Slopes are for the printed orientation under each equivalent plane or direction. The series takes at each sign the one that lowers the energy most, as if the defect could turn. Each charge is oriented and turned by itself, so the difference of two charges' printed slopes needn't be a level's. The values hold only for the printed form and its copies under the host's symmetry. Any form on an unlike site or along an unlike bond wasn't strained, though it can lie close in energy and have slopes of the other sign.", "notes": ["This host's stress is far from linear in a strain of 1%, so its elastic constants, and the volumes and slopes that rest on them, are rough.", "At a uniaxial strain of -1% in HSE06, the charge +2 may have changed its form, as an atom moved 0.33 Å.", "The series has no value for the charge +2 at a biaxial strain of -2% and a biaxial strain of -1%, since the whole supercell distorted, so the strained host may not be stable around it.", "At a biaxial strain of -2% in HSE06, the charge 0 may have changed its form, as an atom moved 0.27 Å and its energy is 103 meV higher than the stresses account for.", "At a uniaxial strain of +1% in HSE06, the charge 0 may have changed its form, as its energy is 18 meV higher than the stresses account for."], "host_crystal": {"space_group": "R-3c", "a_b_c_Å": {"HSE06": [5.359, 5.359, 13.07], "DD-r²SCAN": [5.341, 5.341, 13.046], "r²SCAN": [5.369, 5.369, 13.111]}, "volume_per_atom_Å3": {"HSE06": 10.83, "DD-r²SCAN": 10.74, "r²SCAN": 10.91}, "bulk_modulus_GPa": {"HSE06": 200, "DD-r²SCAN": 211, "r²SCAN": 200}, "elastic_constants_in_HSE06_GPa": {"C11": 333, "C12": 166, "C13": 95, "C14": 47, "C24": -47, "C33": 425, "C44": 115, "C56": 47, "C66": 83}, "band_gap_eV": {"HSE06": 5.46, "DD-r²SCAN": 6.22, "r²SCAN": 4.39}, "gap_under_pressure_meV_per_GPa": {"HSE06": -9.1, "DD-r²SCAN": -8.3, "r²SCAN": -5.9}, "dipole_to_add_per_unit_charge_for_the_conduction_band_in_HSE06_eV": [-3.9, -3.9, 2.6, 0.0, 0.0, 0.0]}, "states": [{"charge": 2, "net_spin_μB": 0, "structure_in_HSE06": {"point_group_within_0.1_Å": "-1", "in_words": "One H lies between the sites, with 1 O at 0.98 Å. One H lies between the sites, with 1 O at 0.97 Å.", "nearest_atoms_Å": ["H -0.90 -0.40 0.52", "H 0.92 0.43 -0.53", "O -1.45 -0.90 1.15", "O 1.47 0.94 -1.15"]}, "Bader_charges_and_volumes_in_HSE06": "H +0.57 e and 1.1 Å³; H +0.57 e and 1.1 Å³; the perfect host's Al +2.59 e and 3.1 Å³; the perfect host's La +2.19 e and 16.3 Å³; the perfect host's O -1.59 e and 11.6 Å³", "elastic_dipole_eV": {"HSE06": [6.6, 13.9, 9.9, 7.6, 0.7, -0.5], "DD-r²SCAN": [5.5, 14.5, 11.0, 8.6, 0.7, -0.4], "r²SCAN": [7.0, 14.0, 9.7, 7.8, 0.7, -0.5]}, "relaxation_volume_Å3": {"HSE06": 8.1, "DD-r²SCAN": 7.8, "r²SCAN": 8.2}, "relaxation_volume_with_the_Fermi_level_at_the_conduction_band_Å3": {"HSE06": 5.2, "DD-r²SCAN": 5.2, "r²SCAN": 6.3}, "slopes_of_the_formation_energy": {"meV_per_%_of_biaxial_strain": {"(0 0 1)": {"HSE06": -161, "DD-r²SCAN": -152, "r²SCAN": -167}}, "meV_per_%_of_strain_under_uniaxial_stress": {"[1 0 0]": {"HSE06": 70, "DD-r²SCAN": 86, "r²SCAN": 68}, "[1 1 0]": {"HSE06": -78, "DD-r²SCAN": -87, "r²SCAN": -80}, "[0 1 0]": {"HSE06": -99, "DD-r²SCAN": -106, "r²SCAN": -100}}}}, {"charge": 0, "net_spin_μB": 0, "structure_in_HSE06": {"point_group_within_0.1_Å": "-1", "in_words": "One H lies between the sites, with 1 H at 0.75 Å, 1 O at 1.67 Å and 2 La at 2.17 to 2.18 Å. A second has the same distances. The host's other largest moves are O by 0.32 Å and O by 0.32 Å.", "nearest_atoms_Å": ["H 0.26 0.13 -0.21", "H -0.28 -0.17 0.21", "O 1.43 0.96 -1.06", "O -1.45 -0.99 1.07", "O -1.49 0.70 -1.29", "O 1.46 -0.74 1.29", "La -0.03 -1.77 -1.23", "La 0.00 1.73 1.23"]}, "Bader_charges_and_volumes_in_HSE06": "H -0.02 e and 2.5 Å³; H -0.02 e and 2.5 Å³", "elastic_dipole_eV": {"HSE06": [12.5, 1.2, 16.3, 1.2, 1.3, 2.0], "DD-r²SCAN": [12.0, 4.3, 15.0, 1.1, 0.9, 1.8], "r²SCAN": [11.8, 3.3, 15.1, 1.0, 1.0, 1.7]}, "relaxation_volume_Å3": {"HSE06": 7.9, "DD-r²SCAN": 7.8, "r²SCAN": 7.9}, "slopes_of_the_formation_energy": {"meV_per_%_of_biaxial_strain": {"(0 0 1)": {"HSE06": -64, "DD-r²SCAN": -97, "r²SCAN": -84}}, "meV_per_%_of_strain_under_uniaxial_stress": {"[1 0 0]": {"HSE06": -95, "DD-r²SCAN": -74, "r²SCAN": -78}, "[1 1 0]": {"HSE06": 7, "DD-r²SCAN": -16, "r²SCAN": -6}, "[0 1 0]": {"HSE06": 46, "DD-r²SCAN": 22, "r²SCAN": 28}}}}], "levels": [{"transition": "(+2/0)", "above_the_valence_band_eV": {"HSE06": 3.37, "DD-r²SCAN": 3.82, "r²SCAN": 2.5}, "growth_of_its_distance_from_the_valence_band_meV_per_GPa": {"HSE06": -1, "DD-r²SCAN": 0, "r²SCAN": -1}, "growth_of_its_distance_from_the_conduction_band_meV_per_GPa": {"HSE06": -8, "DD-r²SCAN": -8, "r²SCAN": -5}}], "agreement_of_the_methods": "Each of the defect's volumes and slopes has 3 methods. Of the 12 that aren't close to zero, they differ on the sign of 1 (the uniaxial slope for the charge 0 on [1 1 0]), and their range is a median 20% of the largest size.", "series_in_HSE06": {"hydrostatic_pressure": {"volume_change_%": [-1.5, 0.0, 1.5], "pressure_GPa": [3.1, 0.0, -2.89], "band_gap_eV": [5.426, 5.456, 5.486], "charge_+2": {"change_in_formation_energy_meV": [154, 0, -153], "the_same_at_the_conduction_band_meV": [94, 0, -94], "mean_distance_from_H_to_its_1_nearest_O_Å": [0.975, 0.976, 0.976]}, "charge_0": {"change_in_formation_energy_meV": [150, 0, -146], "mean_distance_from_H_to_its_1_nearest_H_Å": [0.753, 0.754, 0.755]}, "(+2/0)_above_the_valence_band_eV": [3.367, 3.368, 3.372]}, "biaxial_strain_on_(0 0 1)": {"strain_%": [-2.0, -1.0, 0.0, 1.0, 2.0], "stress_GPa": [-9.81, -4.72, 0.0, 4.4, 8.5], "volume_change_per_unit_strain": 1.55, "band_gap_eV": [5.244, 5.36, 5.456, 5.516, 5.526], "rise_of_the_valence_top_beyond_its_mean_slope_meV": [13, 3, 0, 23, 87], "charge_+2": {"change_in_formation_energy_meV": [null, null, 0, -134, -204], "the_same_at_the_conduction_band_meV": [null, null, 0, -15, -65], "mean_distance_from_H_to_its_1_nearest_O_Å": [null, null, 0.976, 0.98, 0.985]}, "charge_0": {"change_in_formation_energy_meV": [235, 49, 0, -82, -187], "mean_distance_from_H_to_its_1_nearest_H_Å": [0.751, 0.754, 0.754, 0.753, 0.753]}, "(+2/0)_above_the_valence_band_eV": [null, null, 3.368, 3.394, 3.377]}, "uniaxial_stress_along_[1 0 0]_unless_another_is_named": {"strain_%": [-1.0, 0.0, 1.0], "stress_GPa": [-2.82, 0.0, 3.0], "volume_change_per_unit_strain": 0.34, "band_gap_eV": [4.99, 5.456, 5.163], "rise_of_the_valence_top_beyond_its_mean_slope_meV": [78, 0, 32], "charge_+2": {"direction": ["[1 0 0]", null, "[0 1 0]"], "change_in_formation_energy_meV": [78, 0, -19], "the_same_at_the_conduction_band_meV": [-854, 0, -605], "mean_distance_from_H_to_its_1_nearest_O_Å": [0.977, 0.976, 0.974]}, "charge_0": {"direction": ["[0 1 0]", null, "[1 0 0]"], "change_in_formation_energy_meV": [-2, 0, -36], "mean_distance_from_H_to_its_1_nearest_H_Å": [0.754, 0.754, 0.756]}, "(+2/0)_above_the_valence_band_eV": [3.328, 3.368, 3.36]}}, "run_times": ["HSE06 relaxation and search for lower states of the perfect supercell, in the DFT code (160 atoms): 37 s on one H200.", "HSE06 relaxation and search for lower states, in the DFT code (162 atoms): 41 s on one H100.", "HSE06 relaxations and searches for lower states under strain of the perfect supercell, in the DFT code, 4 runs (160 atoms): 52 to 96 s each on one H200.", "HSE06 relaxations and searches for lower states under strain, in the DFT code, 2 runs (162 atoms): 197 to 216 s each on one H200.", "HSE06 relaxation and search for lower states, in the DFT code (162 atoms): 37 s on one H200.", "DD-r²SCAN relaxation and search for lower states of the perfect supercell, in the DFT code (160 atoms): 49 s on one H200.", "DD-r²SCAN relaxation and search for lower states, in the DFT code (162 atoms): 45 s on one H200.", "DD-r²SCAN relaxation and search for lower states, in the DFT code (162 atoms): 47 s on one H100.", "r²SCAN relaxation and search for lower states of the perfect supercell, in the DFT code (160 atoms): 339 s on 8 vCPUs (AMD EPYC).", "r²SCAN relaxation and search for lower states, in the DFT code, 2 runs (162 atoms): 204 to 280 s each on 8 vCPUs (AMD EPYC)."]}